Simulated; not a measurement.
{"material": "Cmcm YGe(001) on Fm-3m KCl(100)", "family": "metals on semiconductors and insulators", "design": {"substrate": "KCl", "film": "YGe", "fit": 1}, "method": "One abrupt interface between two stoichiometric slabs in vacuum, at 0 K, with the film strained to the substrate. Indices are on the axes of each space group's standard setting. Each crystal was relaxed beforehand in r²SCAN+rVV10 in VASP. The learned potential PET-MAD ranked its faces and endings, and with D3 chose the arrangement, and but for magnetic metals and some other magnets set the film's thinning and inner displacements and each slab's far face, which DFT holds as they are. r²SCAN+rVV10 in our DFT code (PAW, 480 eV, dipole correction) relaxed up to 6 Å on each side of the interface, and the same atoms of each slab alone, for up to three pairs of endings. The values are those of the pair with the highest work of separation less the cost of its two cuts, which is the potential's less what the bare slabs gain in DFT. Band edges are those of the unstrained bulk crystals in HSE06, plus any spin–orbit shift from r²SCAN in VASP, lined up by the atoms' potentials in each slab's middle, and followed to the interface along any field there.", "check_against_measurements": {"summary": "The barriers were compared with published measurements on 249 pairs, whatever face was measured and with a pair's two barriers related by its measured gap, and were 0.45 eV off for electrons and 0.53 for holes (root mean square), with the largest misses on wide gaps. Their differences between two substrates under one metal beat predicting none, though for electrons only narrowly without the gaps of over 5 eV, but those between two metals on one substrate didn't: they were 0.44 eV off against 0.38, though 70% of those measured at 0.2 eV or more had the right sign. The works were compared with those of 62 pairs, mostly from liquid drops on ceramics or glass and then raised by 28% (the median by which the solid metals' calculated surface energies exceed their liquids' measured surface tensions), and were 0.76 J/m² too high on average, most of all on nitrides, SiC and diamond, and their differences were worse than predicting none (1.04 against 0.54 J/m²). The dipole is unchecked. Where two metals' barriers were calculated to differ by 0.65 eV or more, the measured difference was typically a third of that, so a ranking of metals is the calculation's, and may not hold in real contacts. The 25 electron barriers that were calculated at 0.6 eV or less, with 1.5 eV or more for holes, were 0.5 eV too low on average. About a fifth of the library was added after this comparison: most of its magnets, ordered alloys and semimetals, every crystal of over 24 atoms, and those with Pr, Nd or a noble gas. Eleven electron barriers with those metals, seven of them Cr's, were then 0.77 eV off, or 0.43 without Cr on BN, which was 2.2 eV too low. Three more were stopped unfinished.", "properties": {"electron barrier": {"bar": "missed, with an error in a change of substrate of 0.63 eV, against a bar of 0.40 and 1.31 for predicting no change", "least_change_taken_as_resolved": "0.65 eV"}, "hole barrier": {"bar": "missed, with an error in a change of substrate of 0.80 eV, against a bar of 0.40 and 1.71 for predicting no change", "least_change_taken_as_resolved": "0.8 eV"}}, "failed": {"a barrier's change between two metals on one substrate": "an error of 0.44 eV, against a bar of 0.40 and 0.38 for predicting no change", "work of separation": "an error in a change of 1.04 J/m², against a bar of 0.45 and 0.54 for predicting no change"}}, "known_limit": "Against measurements of liquid metals on crystals with a gap, this method's works of separation did worse than predicting no change. They are those of ideal, clean faces, and can be many times the measured ones, above all on diamond, SiC and nitrides. Our DFT code often warns that a k-mesh, which is shifted off Γ, lacks the crystal's symmetry. For 107 bulk crystals with that warning, the HSE06 gaps were within 0.1 eV of VASP's. Its effect on the slabs is untested.", "warnings": ["Nothing tests how far the two crystals would react in time, or whether this interface could be grown. Other faces, endings or oxygen contents can give very different values."], "substrate": {"formula": "KCl", "space_group": "Fm-3m", "lattice_lengths_A": [6.24, 6.24, 6.24], "face": "(100)", "cells_in_the_ending": 1, "outer_planes_before_relaxing": "KCl, KCl at 3.1 Å", "on_the_relaxed_bare_face": "each element's outermost atom lies at a depth of 0.0 Å for Cl and 0.0 Å for K", "hse06_gap_eV": 6.59, "r2scan_rvv10_gap_without_spin_orbit_coupling_eV": 5.81, "spin_orbit_coupling_included": false, "bare_ionisation_energy_eV": 7.09, "bare_electron_affinity_eV": 0.5}, "film": {"formula": "YGe", "space_group": "Cmcm", "lattice_lengths_A": [4.276, 10.685, 3.942], "face": "(001)", "cells_in_the_ending": 1, "outer_planes_before_relaxing": "YGe, YGe at 2.0 Å", "on_the_relaxed_bare_face": "each element's outermost atom lies at a depth of 0.0 Å for Ge and 0.1 Å for Y", "note": "The lattice lengths are the unstrained crystal's, and the bare levels the strained film's.", "bare_work_function_eV": 3.37}, "fit": "4 cells of YGe(001) on 5 of KCl(100), with [100] along [011], in 97.4 Å² and 108 atoms; the film is strained by +3.2% and +3.2% in the plane and −1.7% along its normal", "values": {"electron_barrier_eV": 1.07, "hole_barrier_eV": 5.53, "work_of_separation_J_per_m2": 0.43, "shortest_distance_across_A": 2.79, "interface_dipole_eV": 1.8}, "standard_errors": {}, "definitions": {"electron_barrier_eV": "The substrate's conduction edge less the Fermi level.", "hole_barrier_eV": "The Fermi level less the substrate's valence edge.", "work_of_separation_J_per_m2": "The energy to part the interface into two relaxed slabs, with the film still strained.", "shortest_distance_across_A": "The shortest distance between an atom of the substrate and one of the film.", "interface_dipole_eV": "How far joining raises the film's levels against the substrate's, from where a common vacuum level puts them."}, "search": ["the learned potential PET-MAD, with D3's dispersion, relaxed 32 placings, and has a work of separation of 0.57 J/m² for this one", "KCl ends, before relaxing and in one cell of its face, in KCl, KCl at 3.1 Å", "YGe ends, before relaxing and in one cell of its face, in YGe, YGe at 2.0 Å"], "other_endings": [], "bonding": "shortest distance across 2.79 Å (Y–Cl, the film's atom first); contacts within 1.17 times their covalent radii and 0.7 Å of both atoms' shortest: Y–Cl 4.1 per nm² at 2.79–3.12 Å, Ge–K 5.1 per nm² at 3.23–3.77 Å, Y–K 1.0 per nm² at 3.64 Å", "structure": {"cell_A": [[4.413, 0.0, 0.0], [0.0, 22.063, 0.0], [0.0, 0.0, 43.2]], "symbols": "K Cl K Cl K Cl K Cl K Cl K Cl K Cl K Cl K Cl K Cl K Cl K Cl K Cl K Cl K Cl K Cl K Cl K Cl K Cl K Cl K Cl K Cl K Cl K Cl K Cl K Cl K Cl K Cl K Cl K Cl Y Ge Y Ge Y Ge Y Ge Y Ge Y Ge Y Ge Y Ge Y Ge Y Ge Y Ge Y Ge Y Ge Y Ge Y Ge Y Ge Y Ge Y Ge Y Ge Y Ge Y Ge Y Ge Y Ge Y Ge", "substrate_atoms": 60, "positions_from_the_learned_potential_A": [[2.21, 2.21, 7.35], [4.41, 0.0, 7.32], [0.01, 0.01, 10.44], [2.21, 2.21, 10.44], [2.21, 2.21, 13.56], [0.0, 0.0, 13.56], [0.0, 0.0, 16.68], [2.21, 2.21, 16.68], [2.24, 2.28, 19.8], [0.07, 0.06, 20.08], [0.74, 0.32, 23.26], [1.99, 3.02, 23.36], [2.21, 6.62, 7.35], [4.41, 4.41, 7.32], [0.01, 4.42, 10.44], [2.21, 6.62, 10.44], [2.21, 6.62, 13.56], [0.0, 4.41, 13.56], [0.0, 4.41, 16.68], [2.21, 6.62, 16.68], [2.2, 6.61, 19.56], [0.0, 4.41, 19.79], [4.31, 4.93, 22.85], [2.22, 6.73, 22.42], [2.21, 11.03, 7.35], [4.41, 8.83, 7.32], [0.01, 8.83, 10.44], [2.21, 11.03, 10.44], [2.21, 11.03, 13.56], [0.0, 8.83, 13.56], [0.0, 8.83, 16.68], [2.21, 11.03, 16.68], [2.18, 10.98, 19.69], [4.4, 8.89, 19.71], [0.1, 8.55, 22.66], [2.35, 10.35, 23.54], [2.21, 15.45, 7.35], [4.41, 13.24, 7.32], [0.01, 13.24, 10.44], [2.21, 15.45, 10.44], [2.21, 15.44, 13.56], [4.41, 13.24, 13.56], [4.41, 13.24, 16.68], [2.21, 15.44, 16.68], [2.13, 15.4, 19.85], [4.35, 13.17, 19.97], [4.38, 12.55, 23.05], [1.58, 15.05, 23.34], [2.21, 19.86, 7.35], [4.41, 17.65, 7.32], [0.01, 17.66, 10.44], [2.21, 19.86, 10.44], [2.21, 19.86, 13.56], [0.0, 17.65, 13.56], [0.0, 17.65, 16.68], [2.21, 19.86, 16.68], [2.24, 19.9, 19.93], [4.36, 17.61, 20.13], [3.74, 17.29, 23.31], [3.0, 20.26, 23.34], [1.16, 11.67, 35.79], [1.16, 8.23, 35.88], [3.36, 9.08, 33.91], [3.36, 12.16, 33.86], [1.16, 11.57, 31.9], [1.16, 8.52, 31.89], [3.33, 9.12, 29.96], [3.36, 12.2, 30.0], [1.14, 11.65, 27.99], [1.07, 8.58, 27.96], [3.19, 9.17, 26.01], [3.37, 12.52, 26.1], [1.16, 0.64, 35.79], [1.16, 19.26, 35.88], [3.36, 20.11, 33.91], [3.36, 1.12, 33.86], [1.16, 0.54, 31.9], [1.16, 19.55, 31.89], [3.37, 20.14, 30.0], [3.38, 1.16, 30.01], [1.21, 0.51, 28.04], [1.16, 19.54, 28.0], [3.34, 20.04, 26.04], [3.45, 1.17, 26.12], [3.36, 17.19, 35.79], [3.36, 13.74, 35.88], [1.16, 14.6, 33.91], [1.16, 17.67, 33.86], [3.36, 17.09, 31.9], [3.36, 14.03, 31.89], [1.17, 14.65, 30.01], [1.16, 17.71, 30.0], [3.38, 17.12, 28.0], [3.39, 14.12, 28.05], [1.22, 14.62, 26.06], [1.18, 17.89, 26.06], [3.36, 6.15, 35.79], [3.36, 2.71, 35.88], [1.16, 3.57, 33.91], [1.16, 6.64, 33.86], [3.36, 6.06, 31.9], [3.36, 3.0, 31.89], [1.17, 3.6, 29.94], [1.14, 6.66, 29.94], [3.32, 6.11, 27.85], [3.41, 2.99, 27.95], [1.26, 3.28, 25.99], [1.05, 7.04, 25.92]], "relaxed_positions_A": [[2.21, 2.21, 7.35], [4.41, 0.0, 7.32], [0.01, 0.01, 10.44], [2.21, 2.21, 10.44], [2.21, 2.21, 13.56], [0.0, 0.0, 13.56], [0.0, 0.0, 16.68], [2.21, 2.21, 16.68], [2.23, 2.3, 19.9], [0.06, 0.06, 20.0], [0.75, 0.26, 23.25], [1.93, 2.98, 23.22], [2.21, 6.62, 7.35], [4.41, 4.41, 7.32], [0.01, 4.42, 10.44], [2.21, 6.62, 10.44], [2.21, 6.62, 13.56], [0.0, 4.41, 13.56], [0.0, 4.41, 16.68], [2.21, 6.62, 16.68], [2.2, 6.59, 19.57], [-0.0, 4.42, 19.77], [4.24, 4.94, 22.96], [2.16, 6.73, 22.4], [2.21, 11.03, 7.35], [4.41, 8.83, 7.32], [0.01, 8.83, 10.44], [2.21, 11.03, 10.44], [2.21, 11.03, 13.56], [0.0, 8.83, 13.56], [0.0, 8.83, 16.68], [2.21, 11.03, 16.68], [2.18, 10.96, 19.8], [4.4, 8.87, 19.68], [0.05, 8.57, 22.68], [2.3, 10.47, 23.3], [2.21, 15.45, 7.35], [4.41, 13.24, 7.32], [0.01, 13.24, 10.44], [2.21, 15.45, 10.44], [2.21, 15.44, 13.56], [4.41, 13.24, 13.56], [4.41, 13.24, 16.68], [2.21, 15.44, 16.68], [2.13, 15.4, 19.92], [4.36, 13.17, 19.9], [4.35, 12.62, 22.99], [1.59, 15.1, 23.27], [2.21, 19.86, 7.35], [4.41, 17.65, 7.32], [0.01, 17.66, 10.44], [2.21, 19.86, 10.44], [2.21, 19.86, 13.56], [0.0, 17.65, 13.56], [0.0, 17.65, 16.68], [2.21, 19.86, 16.68], [2.24, 19.89, 20.01], [4.37, 17.61, 20.05], [3.75, 17.29, 23.33], [3.02, 20.25, 23.27], [1.17, 11.75, 35.81], [1.17, 8.31, 35.9], [3.38, 9.16, 33.93], [3.38, 12.24, 33.88], [1.17, 11.66, 31.92], [1.17, 8.6, 31.91], [3.34, 9.16, 29.97], [3.37, 12.2, 30.0], [1.15, 11.64, 28.01], [1.08, 8.57, 27.98], [3.2, 9.25, 26.03], [3.38, 12.51, 26.07], [1.17, 0.72, 35.81], [1.17, 19.34, 35.9], [3.38, 20.2, 33.93], [3.38, 1.21, 33.88], [1.17, 0.62, 31.92], [1.17, 19.63, 31.91], [3.38, 20.16, 29.98], [3.39, 1.13, 30.01], [1.21, 0.46, 28.07], [1.16, 19.49, 28.0], [3.34, 20.02, 26.03], [3.48, 1.16, 26.08], [3.38, 17.27, 35.81], [3.38, 13.83, 35.9], [1.17, 14.68, 33.93], [1.17, 17.75, 33.88], [3.38, 17.17, 31.92], [3.38, 14.11, 31.91], [1.18, 14.68, 30.0], [1.18, 17.69, 30.0], [3.39, 17.1, 28.01], [3.42, 14.07, 28.04], [1.24, 14.62, 26.05], [1.18, 17.89, 26.03], [3.38, 6.24, 35.81], [3.38, 2.8, 35.9], [1.17, 3.65, 33.93], [1.17, 6.72, 33.88], [3.38, 6.14, 31.92], [3.38, 3.08, 31.91], [1.19, 3.61, 29.92], [1.15, 6.65, 29.91], [3.34, 6.11, 27.82], [3.45, 2.93, 27.94], [1.31, 3.16, 25.94], [1.05, 7.16, 25.88]], "largest_force_eV_per_A": 0.067}, "run_times": ["structure search with the learned potential PET-MAD and D3 (108 atoms): 81 s on 16 vCPUs (Intel Xeon).", "r²SCAN+rVV10 potentials and edges of a bulk crystal in our DFT code (2 atoms): 8 s on 16 vCPUs (AMD EPYC).", "HSE06 band edges of a bulk crystal in our DFT code (2 atoms): 7 s on 16 vCPUs (AMD EPYC).", "r²SCAN+rVV10 relaxation of a slab in our DFT code, 3 runs (48 to 108 atoms): 32 to 321 s each on 16 vCPUs (AMD EPYC).", "r²SCAN+rVV10 single point of a slab in our DFT code, 3 runs (48 to 108 atoms): 36 to 245 s each on 16 vCPUs (AMD EPYC, Intel Xeon)."]}